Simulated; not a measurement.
{"material": "I4/mmm Bi₂O₂Te(112) on Cmce Ba₂PdF₆(111)", "family": "junctions of semiconductors and insulators", "design": {"substrate": "Ba2PdF6", "film": "Bi2O2Te", "fit": 1}, "method": "One abrupt interface between two stoichiometric slabs in vacuum, at 0 K, with the film strained to the substrate. Indices are on the axes of each space group's standard setting. Each crystal was relaxed beforehand in r²SCAN+rVV10 in VASP. The learned potential PET-MAD ranked its faces and endings, and with D3 chose the arrangement, and but for magnetic metals and some other magnets set the film's thinning and inner displacements and each slab's far face, which DFT holds as they are. r²SCAN+rVV10 in our DFT code (PAW, 480 eV, dipole correction) relaxed up to 6 Å on each side of the interface, and the same atoms of each slab alone, for up to three pairs of endings. The values are those of the pair with the highest work of separation less the cost of its two cuts, which is the potential's less what the bare slabs gain in DFT. Band edges are those of the unstrained bulk crystals in HSE06, plus any spin–orbit shift, lined up by the atoms' potentials in each slab's middle, and followed to the interface along any field there. The spin–orbit shifts of Bi₂O₂Te are HSE06's own, on that build. They're how far the whole zone's edges move, against the mean potential, when the coupling is turned on. The spin–orbit shifts of Ba₂PdF₆ are from r²SCAN in VASP.", "check_against_measurements": {"summary": "The valence offsets were compared with published measurements on 103 pairs, whatever face was measured, and the conduction offsets on 40, many of them derived from measured gaps. They were 0.91 and 0.93 eV off (root mean square). Half of the valence offsets were within 0.38 eV, but 19 missed by over 1 eV, and the worst by 3.9 eV. Sorted afterwards, those with a face that is said to be made neutral by a partly filled plane, or with a warning of a field, did no better than predicting no change, and those with a gap of over 6 eV were about 1.2 eV off. The work and the dipole are unchecked. About a fifth of the library was added after this comparison: most of its magnets, ordered alloys and semimetals, every crystal of over 24 atoms, and those with Pr, Nd or a noble gas.", "properties": {"valence offset": {"bar": "missed, with a mean error in a change of 0.92 eV, against a bar of 0.35 and 1.76 for predicting no change", "least_change_taken_as_resolved": "0.95 eV"}, "conduction offset": {"bar": "missed, with a mean error in a change of 0.70 eV, against a bar of 0.35 and 1.42 for predicting no change", "least_change_taken_as_resolved": "0.95 eV"}}}, "known_limit": "Our DFT code often warns that a k-mesh, which is shifted off Γ, lacks the crystal's symmetry. For 107 bulk crystals with that warning, the HSE06 gaps were within 0.1 eV of VASP's. Its effect on the slabs is untested.", "warnings": ["Nothing tests how far the two crystals would react in time, or whether this interface could be grown. Other faces, endings or oxygen contents can give very different values."], "caution": "Some of these results are doubtful; see the notes after them.", "substrate": {"formula": "Ba2PdF6", "space_group": "Cmce", "lattice_lengths_A": [17.05, 6.141, 6.14], "face": "(111)", "cells_in_the_ending": 1, "outer_planes_before_relaxing": "F, Ba at 0.4 Å, BaF at 1.6 Å, F₂ at 2.1 Å (the cut goes through a plane of F₃, and leaves it partly filled, with F)", "on_the_relaxed_bare_face": "each element's outermost atom lies at a depth of 0.0 Å for F, 0.6 Å for Ba and 2.7 Å for Pd", "hse06_gap_eV": 4.02, "r2scan_rvv10_gap_without_spin_orbit_coupling_eV": 2.19, "spin_orbit_coupling_included": true, "bare_ionisation_energy_eV": 5.38, "bare_electron_affinity_eV": 1.36}, "film": {"formula": "Bi2O2Te", "space_group": "I4/mmm", "lattice_lengths_A": [3.98, 3.98, 12.696], "face": "(112)", "cells_in_the_ending": 1, "outer_planes_before_relaxing": "Bi, O₂Te at 0.8 Å, Bi at 1.6 Å, Bi at 2.6 Å", "on_the_relaxed_bare_face": "each element's outermost atom lies at a depth of 0.0 Å for Bi, 0.3 Å for Te and 0.5 Å for O", "note": "The lattice lengths are the unstrained crystal's, and the bare levels the strained film's.", "hse06_gap_eV": 0.1, "r2scan_rvv10_gap_without_spin_orbit_coupling_eV": 0.18, "spin_orbit_coupling_included": true, "bare_ionisation_energy_eV": 4.67, "bare_electron_affinity_eV": 4.58}, "fit": "2 cells of Bi₂O₂Te(112) on 1 of Ba₂PdF₆(111), with [1-31] along [01-1], in 76.4 Å² and 180 atoms; the film is strained by +1.6% and −3.8% in the plane and +1.1% along its normal", "values": {"valence_offset_eV": 2.71, "conduction_offset_eV": -1.22, "work_of_separation_J_per_m2": 0.66, "shortest_distance_across_A": 2.25, "interface_dipole_eV": 2.0, "alignment": "straddling (type I), with the lower conduction edge in Bi₂O₂Te and the higher valence edge in Bi₂O₂Te"}, "standard_errors": {}, "definitions": {"valence_offset_eV": "The film's valence edge less the substrate's.", "conduction_offset_eV": "The film's conduction edge less the substrate's.", "work_of_separation_J_per_m2": "The energy to part the interface into two relaxed slabs, with the film still strained.", "shortest_distance_across_A": "The shortest distance between an atom of the substrate and one of the film.", "interface_dipole_eV": "How far joining raises the film's levels against the substrate's, from where a common vacuum level puts them."}, "search": ["the learned potential PET-MAD, with D3's dispersion, relaxed 32 placings, and has a work of separation of 0.74 J/m² for this one", "Ba₂PdF₆ ends, before relaxing and in one cell of its face, in F, Ba at 0.4 Å, BaF at 1.6 Å, F₂ at 2.1 Å (the cut goes through a plane of F₃, and leaves it partly filled, with F)", "Bi₂O₂Te ends, before relaxing and in one cell of its face, in Bi, O₂Te at 0.8 Å, Bi at 1.6 Å, Bi at 2.6 Å"], "other_endings": [], "bonding": "shortest distance across 2.25 Å (Bi–F, the film's atom first); contacts within 1.17 times their covalent radii and 0.7 Å of both atoms' shortest: Bi–F 1.3 per nm² at 2.25 Å, O–Ba 3.9 per nm² at 2.61–2.94 Å, Te–Ba 1.3 per nm² at 3.52 Å", "structure": {"cell_A": [[8.684, 0.0, 0.0], [2.171, 8.797, 0.0], [0.0, 0.0, 60.48]], "symbols": "F Ba F Ba F F F F Pd Pd F F F F F Ba Ba F F Ba Ba F F F F F Pd Pd F F F F F Ba Ba F F Ba Ba F F F F F Pd Pd F F F F F Ba Ba F F Ba Ba F F F F F Pd Pd F F F F F Ba Ba F F Ba Ba F F F F F Pd Pd F F F F Ba F Ba F Bi O O Te Bi Bi O O Te Bi Bi O O Te Bi Bi O O Te Bi Bi O O Te Bi Bi O O Te Bi Bi O O Te Bi Bi O O Te Bi Bi O O Te Bi Bi O O Te Bi Bi O O Te Bi Bi O O Te Bi Bi O O Te Bi Bi O O Te Bi Bi O O Te Bi Bi O O Te Bi Bi O O Te Bi Bi O O Te Bi", "substrate_atoms": 90, "positions_from_the_learned_potential_A": [[8.62, 0.27, 7.79], [7.52, 2.34, 8.5], [8.84, 2.37, 10.62], [10.23, 7.18, 9.42], [6.55, 0.36, 9.66], [8.72, 4.77, 8.9], [3.13, 2.82, 10.37], [5.94, 3.01, 10.43], [4.42, 4.26, 10.73], [8.86, 4.38, 10.88], [2.95, 5.58, 10.97], [5.7, 5.68, 11.07], [9.13, 4.02, 12.75], [6.43, 8.58, 11.97], [2.21, 8.42, 11.64], [2.16, 1.2, 12.18], [6.43, 1.03, 12.19], [8.8, 6.3, 11.41], [4.34, 2.24, 13.26], [2.17, 6.36, 13.49], [6.5, 6.44, 13.42], [4.3, 7.89, 13.85], [8.7, 7.83, 13.92], [4.35, 4.92, 13.97], [7.29, 1.86, 14.62], [1.39, 1.85, 14.63], [8.69, 3.21, 14.97], [4.34, 3.21, 14.97], [7.29, 4.58, 15.32], [1.39, 4.57, 15.32], [4.35, 1.51, 15.97], [2.2, 7.35, 16.0], [6.49, 7.34, 16.05], [6.52, 0.03, 16.4], [2.17, 0.03, 16.4], [4.35, 4.23, 16.67], [8.68, 1.13, 17.49], [6.52, 5.33, 17.75], [2.17, 5.33, 17.75], [8.71, 6.82, 18.11], [4.32, 6.8, 18.15], [8.68, 3.85, 18.18], [2.95, 0.78, 18.83], [5.74, 0.78, 18.84], [4.34, 2.14, 19.18], [8.69, 2.14, 19.18], [2.95, 3.5, 19.52], [5.74, 3.5, 19.53], [8.69, 0.44, 20.18], [6.54, 6.28, 20.21], [2.15, 6.27, 20.25], [4.34, 7.76, 20.61], [8.69, 7.76, 20.61], [8.69, 3.16, 20.87], [4.34, 0.05, 21.69], [2.17, 4.26, 21.96], [6.51, 4.26, 21.96], [4.37, 5.74, 22.31], [8.66, 5.73, 22.36], [4.34, 2.78, 22.39], [9.46, 8.51, 23.04], [3.56, 8.51, 23.04], [8.68, 1.07, 23.39], [4.34, 1.07, 23.39], [7.29, 2.43, 23.73], [1.39, 2.43, 23.74], [6.48, 8.16, 24.41], [2.2, 5.26, 24.51], [6.48, 5.19, 24.63], [8.66, 6.74, 24.85], [4.32, 6.71, 24.96], [4.42, 2.1, 25.08], [1.99, 7.49, 26.71], [6.65, 3.1, 26.2], [2.16, 3.11, 26.04], [8.83, 4.73, 26.67], [4.38, 4.17, 26.97], [8.83, 1.4, 25.94], [5.1, 7.52, 27.26], [7.83, 7.53, 27.33], [4.24, 0.07, 27.68], [8.44, 0.5, 27.62], [2.8, 1.41, 27.94], [5.57, 1.51, 28.15], [10.13, 8.59, 29.39], [3.41, 5.8, 29.19], [9.45, 6.17, 28.86], [8.25, 2.3, 28.42], [3.99, 3.18, 29.42], [1.51, 3.95, 29.91], [8.42, 2.77, 52.69], [7.33, 7.16, 52.22], [3.55, 0.44, 52.22], [5.49, 3.91, 52.46], [5.64, 0.4, 51.55], [2.29, 1.29, 50.65], [4.5, 1.31, 49.75], [8.24, 7.9, 49.74], [7.99, 2.4, 49.78], [10.38, 7.81, 49.0], [6.97, 8.66, 47.96], [9.15, 8.63, 47.16], [5.32, 2.02, 47.18], [1.81, 0.94, 47.17], [7.48, 1.97, 46.37], [4.07, 2.78, 45.36], [6.24, 2.76, 44.55], [7.84, 0.54, 44.58], [6.5, 8.26, 44.57], [1.32, 0.49, 43.76], [6.59, 1.31, 42.76], [8.76, 1.28, 41.95], [7.1, 3.46, 41.97], [3.6, 2.38, 41.97], [6.01, 7.81, 41.16], [5.85, 4.23, 40.16], [4.77, 8.6, 39.35], [6.37, 6.38, 39.37], [6.12, 0.9, 39.36], [8.53, 6.34, 38.56], [8.37, 2.75, 37.55], [7.29, 7.13, 36.75], [3.46, 0.51, 36.77], [5.38, 3.83, 36.76], [5.61, 0.45, 35.96], [2.2, 1.33, 34.9], [4.39, 1.24, 34.16], [8.11, 7.8, 34.2], [7.88, 2.35, 34.1], [10.27, 7.76, 33.38], [6.94, 8.73, 32.38], [9.02, 8.65, 31.79], [5.23, 1.96, 31.6], [7.02, 5.13, 31.21], [7.52, 1.74, 30.96], [5.16, 7.17, 52.69], [1.9, 2.76, 52.22], [8.98, 4.84, 52.22], [2.23, 8.31, 52.46], [2.39, 4.8, 51.55], [7.71, 5.69, 50.65], [9.92, 5.71, 49.75], [2.81, 3.5, 49.74], [4.73, 6.79, 49.78], [4.96, 3.41, 49.0], [1.55, 4.26, 47.96], [3.72, 4.24, 47.16], [2.06, 6.42, 47.18], [7.24, 5.33, 47.17], [4.22, 6.37, 46.37], [9.49, 7.18, 45.36], [2.98, 7.16, 44.55], [4.58, 4.94, 44.58], [1.08, 3.86, 44.57], [6.74, 4.89, 43.76], [3.33, 5.71, 42.76], [5.5, 5.68, 41.95], [3.85, 7.86, 41.97], [9.02, 6.78, 41.97], [9.26, 3.42, 41.16], [2.59, 8.63, 40.16], [8.02, 4.2, 39.35], [0.94, 1.99, 39.37], [2.86, 5.3, 39.36], [3.1, 1.94, 38.56], [5.11, 7.15, 37.55], [1.86, 2.73, 36.75], [8.89, 4.91, 36.77], [2.12, 8.22, 36.76], [2.38, 4.83, 35.92], [7.64, 5.68, 34.98], [9.78, 5.65, 34.18], [2.74, 3.42, 34.19], [4.66, 6.76, 34.21], [4.93, 3.42, 33.28], [1.5, 4.29, 32.27], [3.65, 4.38, 31.75], [1.95, 6.4, 31.65], [1.77, 0.93, 31.46], [4.12, 6.5, 31.15]], "relaxed_positions_A": [[8.62, 0.27, 7.79], [7.52, 2.34, 8.5], [8.84, 2.37, 10.62], [10.23, 7.18, 9.42], [6.55, 0.36, 9.66], [8.72, 4.77, 8.9], [3.13, 2.82, 10.37], [5.94, 3.01, 10.43], [4.42, 4.26, 10.73], [8.86, 4.38, 10.88], [2.95, 5.58, 10.97], [5.7, 5.68, 11.07], [9.13, 4.02, 12.75], [6.43, 8.58, 11.97], [2.21, 8.42, 11.64], [2.16, 1.2, 12.18], [6.43, 1.03, 12.19], [8.8, 6.3, 11.41], [4.34, 2.24, 13.26], [2.17, 6.36, 13.49], [6.5, 6.44, 13.42], [4.3, 7.89, 13.85], [8.7, 7.83, 13.92], [4.35, 4.92, 13.97], [7.29, 1.86, 14.62], [1.39, 1.85, 14.63], [8.69, 3.21, 14.97], [4.34, 3.21, 14.97], [7.29, 4.58, 15.32], [1.39, 4.57, 15.32], [4.35, 1.51, 15.97], [2.2, 7.35, 16.0], [6.49, 7.34, 16.05], [6.52, 0.03, 16.4], [2.17, 0.03, 16.4], [4.35, 4.23, 16.67], [8.68, 1.13, 17.49], [6.52, 5.33, 17.75], [2.17, 5.33, 17.75], [8.71, 6.82, 18.11], [4.32, 6.8, 18.15], [8.68, 3.85, 18.18], [2.95, 0.78, 18.83], [5.74, 0.78, 18.84], [4.34, 2.14, 19.18], [8.69, 2.14, 19.18], [2.95, 3.5, 19.52], [5.74, 3.5, 19.53], [8.69, 0.44, 20.18], [6.54, 6.28, 20.21], [2.15, 6.27, 20.25], [4.34, 7.76, 20.61], [8.69, 7.76, 20.61], [8.69, 3.16, 20.87], [4.34, 0.05, 21.69], [2.17, 4.26, 21.96], [6.51, 4.26, 21.96], [4.37, 5.74, 22.31], [8.66, 5.73, 22.36], [4.34, 2.78, 22.39], [9.46, 8.51, 23.04], [3.56, 8.51, 23.04], [8.68, 1.07, 23.39], [4.34, 1.07, 23.39], [7.29, 2.43, 23.73], [1.39, 2.43, 23.74], [6.47, 8.16, 24.38], [2.19, 5.24, 24.47], [6.47, 5.2, 24.58], [8.66, 6.73, 24.87], [4.31, 6.67, 24.99], [4.39, 2.1, 25.07], [2.03, 7.47, 26.65], [6.64, 3.13, 26.23], [2.12, 3.13, 26.09], [8.81, 4.76, 26.63], [4.36, 4.21, 26.88], [8.84, 1.38, 25.86], [5.16, 7.5, 27.21], [7.89, 7.56, 27.29], [4.29, 0.08, 27.63], [8.48, 0.5, 27.56], [2.84, 1.4, 27.89], [5.59, 1.52, 28.1], [10.22, 8.59, 29.34], [3.4, 5.76, 29.14], [9.48, 6.19, 28.91], [8.31, 2.31, 28.28], [3.99, 3.17, 29.46], [1.52, 3.94, 29.85], [8.42, 2.77, 52.68], [7.33, 7.16, 52.22], [3.55, 0.44, 52.22], [5.49, 3.91, 52.45], [5.65, 0.4, 51.54], [2.29, 1.29, 50.64], [4.5, 1.31, 49.74], [8.25, 7.9, 49.74], [7.99, 2.39, 49.78], [10.39, 7.81, 49.0], [6.98, 8.66, 47.96], [9.15, 8.63, 47.15], [5.32, 2.02, 47.17], [1.82, 0.93, 47.17], [7.48, 1.97, 46.36], [4.07, 2.78, 45.36], [6.24, 2.76, 44.55], [7.84, 0.54, 44.57], [6.51, 8.25, 44.56], [1.32, 0.49, 43.76], [6.59, 1.3, 42.75], [8.76, 1.28, 41.95], [7.11, 3.46, 41.97], [3.6, 2.38, 41.96], [6.01, 7.81, 41.16], [5.85, 4.23, 40.15], [4.77, 8.6, 39.35], [6.37, 6.38, 39.37], [6.12, 0.9, 39.36], [8.53, 6.33, 38.56], [8.37, 2.75, 37.55], [7.29, 7.12, 36.74], [3.46, 0.51, 36.77], [5.38, 3.82, 36.76], [5.61, 0.45, 35.98], [2.19, 1.32, 34.89], [4.4, 1.23, 34.16], [8.1, 7.8, 34.19], [7.88, 2.34, 34.07], [10.25, 7.75, 33.36], [6.93, 8.72, 32.4], [9.01, 8.64, 31.75], [5.21, 1.97, 31.61], [7.01, 5.12, 31.17], [7.51, 1.76, 31.01], [5.17, 7.17, 52.68], [1.91, 2.76, 52.22], [8.98, 4.84, 52.22], [2.23, 8.31, 52.45], [2.39, 4.8, 51.54], [7.72, 5.69, 50.64], [9.93, 5.7, 49.74], [2.82, 3.5, 49.74], [4.74, 6.79, 49.78], [4.96, 3.41, 49.0], [1.55, 4.26, 47.96], [3.72, 4.23, 47.15], [2.07, 6.41, 47.17], [7.24, 5.33, 47.17], [4.23, 6.37, 46.36], [9.5, 7.18, 45.36], [2.99, 7.16, 44.55], [4.59, 4.94, 44.57], [1.08, 3.86, 44.56], [6.75, 4.89, 43.76], [3.33, 5.7, 42.75], [5.51, 5.68, 41.95], [3.85, 7.86, 41.97], [9.03, 6.78, 41.96], [9.27, 3.41, 41.16], [2.6, 8.62, 40.15], [8.03, 4.2, 39.35], [0.94, 1.98, 39.37], [2.86, 5.3, 39.36], [3.1, 1.94, 38.56], [5.12, 7.15, 37.55], [1.86, 2.72, 36.74], [8.89, 4.91, 36.77], [2.13, 8.22, 36.76], [2.38, 4.83, 35.93], [7.64, 5.68, 34.98], [9.78, 5.65, 34.17], [2.72, 3.42, 34.18], [4.65, 6.75, 34.19], [4.91, 3.41, 33.3], [1.49, 4.29, 32.27], [3.64, 4.38, 31.75], [1.93, 6.39, 31.62], [1.77, 0.97, 31.49], [4.1, 6.5, 31.15]], "largest_force_eV_per_A": 0.032}, "notes_on_the_results": {"warnings": ["The slab of Ba₂PdF₆ carries a field, by which its levels are put 0.15 eV lower at the interface than in its middle. The values are less sure for that.", "Ba₂PdF₆'s bare levels, and so the dipole, are those of its partly filled plane, and may be far from a real surface's. So may the line-up, where the crystals hardly bond.", "Spin–orbit coupling may close or invert Bi₂O₂Te's gap, so its edges may be out by a few tenths of an eV.", "The joined cell has rearranged, moving an atom of Ba in Ba₂PdF₆ by 2.3 Å, and another search could end elsewhere.", "Alone, the slab of Ba₂PdF₆ has rearranged, moving an atom of F by 1.6 Å. Its bare levels are that slab's, and the work is measured against it.", "The comparison with measurements had no search of the whole zone, and took every spin–orbit shift from r²SCAN, so it doesn't test how the edges of Bi₂O₂Te are found here."]}, "run_times": ["structure search with the learned potential PET-MAD and D3 (180 atoms): 688 s on 16 vCPUs (AMD EPYC).", "r²SCAN+rVV10 potentials and edges of a bulk crystal in our DFT code, 2 runs (5 to 18 atoms): 5 to 8 s each on 16 vCPUs (AMD EPYC, Intel Xeon).", "HSE06 band edges of a bulk crystal in our DFT code, 2 runs (5 to 18 atoms): 6 to 13 s each on 16 vCPUs (AMD EPYC).", "r²SCAN+rVV10 relaxation of a slab in our DFT code, 3 runs (90 to 180 atoms): 79 to 708 s each on 16 vCPUs (AMD EPYC).", "r²SCAN+rVV10 single point of a slab in our DFT code (180 atoms): 335 s on 60 vCPUs (Intel Xeon).", "r²SCAN+rVV10 single point of a slab in our DFT code, 2 runs (90 atoms): 116 to 167 s each on 16 vCPUs (AMD EPYC).", "HSE06 band edges of Ba₂PdF₆, at listed points and over the zone, in our DFT code (18 atoms): 20 s on 16 vCPUs (AMD EPYC).", "HSE06 band edges of Bi₂O₂Te, at listed points and over the zone, in our DFT code (5 atoms): 12 s on 16 vCPUs (AMD EPYC).", "HSE06 band edges of Bi₂O₂Te over the zone, without and with spin–orbit coupling, each started from r²SCAN, in our DFT code (5 atoms): 234 s on 16 vCPUs (Intel Xeon)."]}